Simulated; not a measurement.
{"formula": "MnMo2S4", "space_group": "C2/m", "property": "altermagnetism and spin splitting", "method": {"name": "r²SCAN", "program": "dft", "known_error": "Its classing of a given order agreed with a second analysis for all 137 antiferromagnets in our tests, so it is as sure as the calculated order and structure."}, "notes": ["These values belong to the calculated collinear order, which may well not be the real one, and another order would have others.", "The remaining notes are on the crystal's structure and ground state.", "r²SCAN can choose the wrong magnetic order, or give one to a crystal that really has none."], "caution": "The crystal's structure or ground state is in some doubt; see the notes after the results.", "values": {"is_altermagnet": false, "largest_spin_moment_within_a_sphere_μB": 4.15}, "structure": {"cell": {"a": 13.276, "b": 3.305, "c": 5.936, "beta": 113.15}, "sites": [["Mn", "2a", 0, 0, 0], ["Mo", "4i", 0.2565, 0, 0.3135], ["S", "4i", 0.1127, 0, 0.4541], ["S", "4i", 0.3574, 0, 0.0163]], "relaxed_in": "r²SCAN", "starting_structure": "a guess, made by putting other elements into another crystal's structure, and relaxing or resizing it with learned potentials"}, "ground_state": {"method": "r²SCAN", "program": "dft", "energy_above_hull_meV_per_atom": 40, "magnetic_order": "antiferromagnetic"}, "notes_on_the_results": {"notes": ["In the calculated order, spins are opposed in all of the Mn–Mn pairs at 3.31 Å. The real crystal's pattern can be another.", "It isn't an altermagnet, since a translation takes one spin's atoms to the other's, which makes the two spins' bands the same at every k-point. None of the orders that were searched is one.", "The remaining notes are on the crystal's structure and ground state.", "In its magnetic order, a distortion strains the crystal by up to 0.3% and shifts atoms by up to 0.01 Å, which is averaged out in the structure that is given.", "Without a U, the gap in r²SCAN of a compound with moments on an open d shell can be several times too narrow."]}}